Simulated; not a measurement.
{"formula": "BaCaMgSb2", "space_group": "Cmc2_1", "property": "infrared spectrum", "method": {"name": "r²SCAN+rVV10, from the harmonic vibrations at Γ and the Born charges, with the response to a field in r²SCAN", "program": "dft", "known_error": "In our tests of r²SCAN on 200 measured infrared and Raman lines of 41 crystals, half of the frequencies were within 1.6% and nine in ten within 7%, soft ones worst, but no intensity was compared with a measurement."}, "notes": ["By symmetry, the optical modes are 5A2, seen in Raman spectra alone; and 9A1 + 4B1 + 9B2, seen in both Raman and infrared spectra.", "Only a few kinds of bond are examined in naming a mode's motion, so it may also stretch others.", "The lines are at their harmonic, transverse frequencies. Stability away from Γ wasn't calculated. Intensities are areas, averaged over directions and for a mole of the formula as it's written. A relative one has the largest as 100, and is null where symmetry forbids the line. Brackets give the direction of the field that is absorbed. Only the main shares of the kinetic energy are given.", "The values leave out spin–orbit coupling.", "The remaining notes are on the crystal's structure and ground state.", "Without spin–orbit coupling, a narrow gap in r²SCAN+rVV10 of a compound of Sb, Te, Hg or Tl can be too wide as well as too narrow."], "values": {"infrared_active_lines": 22, "strongest_line_cm-1": 171, "its_intensity_km_per_mol": 339, "total_intensity_km_per_mol": 1299, "highest_polar_longitudinal_frequency_cm-1": 272, "lines": [{"frequency_cm-1": 58, "symmetry": "A1 (∥ c)", "relative_intensity": 11, "raman_active": true, "kinetic_energy": "Ba 65%, Sb 27%"}, {"frequency_cm-1": 61, "symmetry": "A2", "relative_intensity": null, "raman_active": true, "kinetic_energy": "Ba 75%, Sb 24%"}, {"frequency_cm-1": 62, "symmetry": "B2 (∥ b)", "relative_intensity": 1, "raman_active": true, "kinetic_energy": "Sb 58%, Ba 39%"}, {"frequency_cm-1": 62, "symmetry": "A1 (∥ c)", "relative_intensity": 0, "raman_active": true, "kinetic_energy": "Sb 58%, Ba 31%"}, {"frequency_cm-1": 76, "symmetry": "B1 (∥ a)", "relative_intensity": 10, "raman_active": true, "kinetic_energy": "Ba 62%, Sb 27%"}, {"frequency_cm-1": 80, "symmetry": "B2 (∥ b)", "relative_intensity": 2, "raman_active": true, "kinetic_energy": "Ba 60%, Sb 37%"}, {"frequency_cm-1": 83, "symmetry": "A1 (∥ c)", "relative_intensity": 4, "raman_active": true, "kinetic_energy": "Sb 83%"}, {"frequency_cm-1": 86, "symmetry": "A2", "relative_intensity": null, "raman_active": true, "kinetic_energy": "Sb 79%"}, {"frequency_cm-1": 95, "symmetry": "B1 (∥ a)", "relative_intensity": 2, "raman_active": true, "kinetic_energy": "Sb 86%"}, {"frequency_cm-1": 98, "symmetry": "A1 (∥ c)", "relative_intensity": 8, "raman_active": true, "kinetic_energy": "Ba 52%, Sb 40%"}, {"frequency_cm-1": 102, "symmetry": "B2 (∥ b)", "relative_intensity": 36, "raman_active": true, "kinetic_energy": "Sb 53%, Ba 46%"}, {"frequency_cm-1": 105, "symmetry": "A2", "relative_intensity": null, "raman_active": true, "kinetic_energy": "Sb 87%"}, {"frequency_cm-1": 109, "symmetry": "B2 (∥ b)", "relative_intensity": 23, "raman_active": true, "kinetic_energy": "Sb 78%, Ba 19%"}, {"frequency_cm-1": 114, "symmetry": "A1 (∥ c)", "relative_intensity": 0, "raman_active": true, "kinetic_energy": "Sb 83%"}, {"frequency_cm-1": 120, "symmetry": "B2 (∥ b)", "relative_intensity": 2, "raman_active": true, "kinetic_energy": "Sb 96%"}, {"frequency_cm-1": 143, "symmetry": "A1 (∥ c)", "relative_intensity": 32, "raman_active": true, "kinetic_energy": "Ca 64%, Sb 21%"}, {"frequency_cm-1": 154, "symmetry": "A2", "relative_intensity": null, "raman_active": true, "kinetic_energy": "Ca 99%"}, {"frequency_cm-1": 160, "symmetry": "A1 (∥ c)", "relative_intensity": 23, "raman_active": true, "kinetic_energy": "Ca 80%"}, {"frequency_cm-1": 167, "symmetry": "B2 (∥ b)", "relative_intensity": 8, "raman_active": true, "kinetic_energy": "Ca 62%, Mg 30%"}, {"frequency_cm-1": 171, "symmetry": "B1 (∥ a)", "relative_intensity": 100, "raman_active": true, "kinetic_energy": "Ca 75%, Sb 23%"}, {"frequency_cm-1": 173, "symmetry": "B2 (∥ b)", "relative_intensity": 16, "raman_active": true, "kinetic_energy": "Ca 52%, Mg 36%"}, {"frequency_cm-1": 183, "symmetry": "A1 (∥ c)", "relative_intensity": 31, "raman_active": true, "kinetic_energy": "Mg 75%", "motion": "stretches Mg–Sb"}, {"frequency_cm-1": 231, "symmetry": "B2 (∥ b)", "relative_intensity": 4, "raman_active": true, "kinetic_energy": "Ca 55%, Mg 43%", "motion": "stretches Mg–Sb"}, {"frequency_cm-1": 249, "symmetry": "B2 (∥ b)", "relative_intensity": 27, "raman_active": true, "kinetic_energy": "Mg 76%, Ca 17%", "motion": "stretches Mg–Sb"}, {"frequency_cm-1": 249, "symmetry": "A1 (∥ c)", "relative_intensity": 5, "raman_active": true, "kinetic_energy": "Mg 87%", "motion": "stretches Mg–Sb"}, {"frequency_cm-1": 261, "symmetry": "A2", "relative_intensity": null, "raman_active": true, "kinetic_energy": "Mg 89%", "motion": "stretches Mg–Sb"}, {"frequency_cm-1": 262, "symmetry": "B1 (∥ a)", "relative_intensity": 37, "raman_active": true, "kinetic_energy": "Mg 86%", "motion": "stretches Mg–Sb"}]}, "structure": {"cell": {"a": 4.768, "b": 18.712, "c": 7.408}, "sites": [["Ba", "4a", 0, 0.1978, 0], ["Ca", "4a", 0, 0.0208, 0.2875], ["Mg", "4a", 0, 0.4068, 0.117], ["Sb", "4a", 0, 0.1643, 0.5167], ["Sb", "4a", 0, 0.4425, 0.5036]], "relaxed_in": "r²SCAN+rVV10", "starting_structure": "a guess, made by putting other elements into another crystal's structure, and relaxing or resizing it with learned potentials"}, "ground_state": {"method": "r²SCAN+rVV10", "program": "dft", "energy_above_hull_meV_per_atom": 0, "magnetic_order": "none"}, "notes_on_the_results": {"notes": ["The Born charges, as means over directions and each element's atoms, are 2.69 for Ba, 2.09 for Ca, 1.61 for Mg and −3.20 for Sb. A line's dipole needn't follow from the mean Born charges, since their principal values run from 2.22 to 3.41 for Ba and from 1.64 to 2.46 for Ca."]}, "run_times": {"this_property": ["r²SCAN+rVV10 finite-difference Γ-point phonons with their ground state (10 atoms, 80 k-points): 1.7 min on 16 vCPUs (AMD EPYC).", "r²SCAN DFPT permittivity and Born charges with their ground state (10 atoms, 80 k-points, 270-point k-mesh for the density and further k-points of its own for the field's response): 1.8 min on 16 vCPUs (AMD EPYC).", "Together these used 55 vCPU-minutes."]}}